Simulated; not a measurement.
{"material": "Fm-3m GeTe(110) on Cmc2₁ BaZnF₄(010)", "family": "junctions of semiconductors and insulators", "design": {"substrate": "BaZnF4", "film": "GeTe Fm-3m", "fit": 1}, "method": "One abrupt interface between two stoichiometric slabs in vacuum, at 0 K, with the film strained to the substrate. Indices are on the axes of each space group's standard setting. Each crystal was relaxed beforehand in r²SCAN+rVV10 in VASP. The learned potential PET-MAD ranked its faces and endings, and with D3 chose the arrangement, and but for magnetic metals and some other magnets set the film's thinning and inner displacements and each slab's far face, which DFT holds as they are. r²SCAN+rVV10 in our DFT code (PAW, 480 eV, dipole correction) relaxed up to 6 Å on each side of the interface, and the same atoms of each slab alone, for up to three pairs of endings. The values are those of the pair with the highest work of separation less the cost of its two cuts, which is the potential's less what the bare slabs gain in DFT. Band edges are those of the unstrained bulk crystals in HSE06, plus any spin–orbit shift from r²SCAN in VASP, lined up by the atoms' potentials in each slab's middle, and followed to the interface along any field there.", "check_against_measurements": {"summary": "The valence offsets were compared with published measurements on 103 pairs, whatever face was measured, and the conduction offsets on 40, many of them derived from measured gaps. They were 0.91 and 0.93 eV off (root mean square). Half of the valence offsets were within 0.38 eV, but 19 missed by over 1 eV, and the worst by 3.9 eV. Sorted afterwards, those with a face that is said to be made neutral by a partly filled plane, or with a warning of a field, did no better than predicting no change, and those with a gap of over 6 eV were about 1.2 eV off. The work and the dipole are unchecked. About a fifth of the library was added after this comparison: most of its magnets, ordered alloys and semimetals, every crystal of over 24 atoms, and those with Pr, Nd or a noble gas.", "properties": {"valence offset": {"bar": "missed, with a mean error in a change of 0.92 eV, against a bar of 0.35 and 1.76 for predicting no change", "least_change_taken_as_resolved": "0.95 eV"}, "conduction offset": {"bar": "missed, with a mean error in a change of 0.70 eV, against a bar of 0.35 and 1.42 for predicting no change", "least_change_taken_as_resolved": "0.95 eV"}}}, "known_limit": "Our DFT code often warns that a k-mesh, which is shifted off Γ, lacks the crystal's symmetry. For 107 bulk crystals with that warning, the HSE06 gaps were within 0.1 eV of VASP's. Its effect on the slabs is untested.", "warnings": ["Spin–orbit coupling may close or invert GeTe's gap, which these edges don't allow for, so they may be out by a few tenths of an eV.", "Nothing tests how far the two crystals would react in time, or whether this interface could be grown. Other faces, endings or oxygen contents can give very different values."], "substrate": {"formula": "BaZnF4", "space_group": "Cmc2_1", "lattice_lengths_A": [4.213, 14.326, 5.765], "face": "(010)", "cells_in_the_ending": 1, "outer_planes_before_relaxing": "F, F at 0.4 Å, Ba at 0.8 Å, ZnF at 1.7 Å", "on_the_relaxed_bare_face": "each element's outermost atom lies at a depth of 0.0 Å for F, 0.9 Å for Ba and 1.4 Å for Zn", "hse06_gap_eV": 7.17, "r2scan_rvv10_gap_without_spin_orbit_coupling_eV": 5.39, "spin_orbit_coupling_included": true, "bare_ionisation_energy_eV": 9.12, "bare_electron_affinity_eV": 1.96}, "film": {"formula": "GeTe", "space_group": "Fm-3m", "lattice_lengths_A": [5.945, 5.945, 5.945], "face": "(110)", "cells_in_the_ending": 1, "outer_planes_before_relaxing": "GeTe, GeTe at 2.1 Å", "on_the_relaxed_bare_face": "each element's outermost atom lies at a depth of 0.0 Å for Te and 0.3 Å for Ge", "note": "The lattice lengths are the unstrained crystal's, and the bare levels the strained film's.", "hse06_gap_eV": 0.28, "r2scan_rvv10_gap_without_spin_orbit_coupling_eV": 0.12, "spin_orbit_coupling_included": true, "bare_ionisation_energy_eV": 4.52, "bare_electron_affinity_eV": 4.24}, "fit": "1 cell of GeTe(110) on 1 of BaZnF₄(010), with [1-10] along [100], in 24.3 Å² and 58 atoms; the film is strained by +0.2% and −3.0% in the plane and +0.0% along its normal", "values": {"valence_offset_eV": 4.7, "conduction_offset_eV": -2.18, "work_of_separation_J_per_m2": 0.37, "shortest_distance_across_A": 3.2, "interface_dipole_eV": 0.1, "alignment": "straddling (type I), with the lower conduction edge in GeTe and the higher valence edge in GeTe"}, "standard_errors": {}, "definitions": {"valence_offset_eV": "The film's valence edge less the substrate's.", "conduction_offset_eV": "The film's conduction edge less the substrate's.", "work_of_separation_J_per_m2": "The energy to part the interface into two relaxed slabs, with the film still strained.", "shortest_distance_across_A": "The shortest distance between an atom of the substrate and one of the film.", "interface_dipole_eV": "How far joining raises the film's levels against the substrate's, from where a common vacuum level puts them."}, "search": ["the learned potential PET-MAD, with D3's dispersion, relaxed 32 placings, and has a work of separation of 0.38 J/m² for this one", "BaZnF₄ ends, before relaxing and in one cell of its face, in F, F at 0.4 Å, Ba at 0.8 Å, ZnF at 1.7 Å", "GeTe ends, before relaxing and in one cell of its face, in GeTe, GeTe at 2.1 Å"], "other_endings": [], "bonding": "shortest distance across 3.20 Å (Ge–F, the film's atom first); contacts within 1.17 times their covalent radii and 0.7 Å of both atoms' shortest: Te–Ba 4.1 per nm² at 3.68 Å, Ge–Ba 4.1 per nm² at 3.73 Å", "structure": {"cell_A": [[4.213, 0.0, 0.0], [0.0, 5.765, 0.0], [0.0, 0.0, 57.6]], "symbols": "F F Ba Zn F F F F Zn Ba F F F F Ba Zn F F F F Zn Ba F F F F Ba Zn F F F F Zn Ba F F Ge Te Ge Te Ge Te Ge Te Ge Te Ge Te Ge Te Ge Te Ge Te Ge Te Ge Te", "substrate_atoms": 36, "positions_from_the_learned_potential_A": [[2.1, 4.34, 7.16], [2.11, 1.53, 7.59], [4.21, 2.94, 8.1], [2.11, 5.64, 8.6], [0.0, 5.59, 8.85], [2.11, 3.82, 9.69], [2.11, 0.86, 10.35], [0.0, 2.65, 11.09], [2.11, 2.68, 11.28], [4.21, 5.75, 12.06], [2.11, 4.24, 12.45], [2.11, 1.48, 12.86], [0.0, 4.36, 14.29], [4.21, 1.35, 14.69], [2.11, 2.87, 15.08], [4.21, 5.56, 15.87], [2.11, 5.52, 16.04], [4.21, 3.7, 16.75], [0.0, 0.81, 17.55], [2.11, 2.64, 18.26], [0.0, 2.67, 18.43], [2.11, 5.75, 19.23], [4.21, 4.24, 19.62], [4.21, 1.48, 20.02], [2.11, 4.36, 21.45], [2.11, 1.35, 21.85], [4.21, 2.87, 22.23], [2.11, 5.56, 23.01], [0.0, 5.54, 23.24], [2.12, 3.77, 23.99], [2.11, 0.96, 24.63], [0.01, 2.7, 25.52], [2.11, 2.73, 25.73], [0.0, 0.01, 26.12], [2.11, 4.41, 26.7], [2.12, 1.45, 27.22], [4.2, 1.42, 50.04], [4.2, 4.12, 50.44], [2.1, 4.22, 48.54], [2.1, 1.26, 48.21], [4.2, 1.43, 45.98], [4.2, 4.15, 46.11], [2.09, 4.19, 44.05], [2.09, 1.31, 44.05], [4.2, 1.31, 41.95], [4.2, 4.19, 41.95], [2.09, 4.19, 39.85], [2.09, 1.31, 39.85], [4.2, 1.31, 37.75], [4.2, 4.19, 37.75], [2.09, 4.19, 35.65], [2.09, 1.31, 35.65], [4.2, 1.43, 33.68], [4.2, 4.16, 33.63], [2.1, 4.24, 31.27], [2.09, 1.25, 31.44], [4.19, 1.47, 29.59], [4.2, 4.12, 29.41]], "relaxed_positions_A": [[2.1, 4.34, 7.16], [2.11, 1.53, 7.59], [4.21, 2.94, 8.1], [2.11, 5.64, 8.6], [0.0, 5.59, 8.85], [2.11, 3.82, 9.69], [2.11, 0.86, 10.35], [0.0, 2.65, 11.09], [2.11, 2.68, 11.28], [4.21, 5.75, 12.06], [2.11, 4.24, 12.45], [2.11, 1.48, 12.86], [0.0, 4.36, 14.29], [4.21, 1.35, 14.69], [2.11, 2.87, 15.08], [4.21, 5.56, 15.87], [2.11, 5.52, 16.04], [4.21, 3.7, 16.75], [0.0, 0.81, 17.55], [2.11, 2.64, 18.26], [0.0, 2.67, 18.43], [2.11, 5.75, 19.23], [4.21, 4.24, 19.62], [4.21, 1.48, 20.02], [2.11, 4.36, 21.45], [2.11, 1.35, 21.85], [4.21, 2.86, 22.27], [2.11, 5.56, 23.02], [-0.0, 5.54, 23.23], [2.11, 3.76, 23.96], [2.11, 0.96, 24.62], [0.0, 2.71, 25.46], [2.11, 2.74, 25.71], [-0.0, 0.04, 26.16], [2.11, 4.42, 26.65], [2.11, 1.47, 27.19], [4.2, 1.39, 50.08], [4.21, 4.08, 50.48], [2.11, 4.18, 48.58], [2.1, 1.22, 48.25], [4.21, 1.39, 46.03], [4.21, 4.12, 46.16], [2.1, 4.15, 44.1], [2.1, 1.27, 44.1], [4.2, 1.27, 42.0], [4.2, 4.15, 42.0], [2.1, 4.15, 39.89], [2.1, 1.27, 39.89], [4.2, 1.27, 37.79], [4.2, 4.15, 37.79], [2.1, 4.15, 35.69], [2.1, 1.27, 35.69], [4.2, 1.39, 33.73], [4.2, 4.12, 33.62], [2.1, 4.22, 31.3], [2.1, 1.24, 31.46], [4.2, 1.46, 29.61], [4.2, 4.11, 29.42]], "largest_force_eV_per_A": 0.049}, "run_times": ["structure search with the learned potential PET-MAD and D3 (58 atoms): 127 s on 16 vCPUs (AMD EPYC).", "r²SCAN+rVV10 potentials and edges of a bulk crystal in our DFT code, 2 runs (2 to 12 atoms): 3 to 6 s each on 16 vCPUs (AMD EPYC).", "HSE06 band edges of a bulk crystal in our DFT code, 2 runs (2 to 12 atoms): 5 to 31 s each on 16 vCPUs (AMD EPYC, Intel Xeon).", "r²SCAN+rVV10 relaxation of a slab in our DFT code, 3 runs (22 to 58 atoms): 23 to 115 s each on 16 vCPUs (AMD EPYC, Intel Xeon).", "r²SCAN+rVV10 single point of a slab in our DFT code, 3 runs (22 to 58 atoms): 14 to 158 s each on 16 vCPUs (AMD EPYC, Intel Xeon)."]}